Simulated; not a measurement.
{"series": "Single impacts of an atom at 25 eV on fluorinated monoclinic HfO₂(-111), with 18.3 F per nm², along the normal, aimed at point 1 of an evenly scattered sequence", "what_changes": "the projectile", "about": "These values are gathered from the members' own records, and the series may have further members that aren't given here. A pair of members is compared in the methods that have both. The methods disagree on it if two put it in opposite orders, each by more than any stated margin, and it's otherwise too close to tell if one is within that margin. Signs are counted likewise. A percentage is null where the mean size is within the margin. Agreement between methods doesn't show that they're right.", "quantities": [{"quantity": "the share of its energy that the projectile takes away, in %", "methods_and_checks": ["Each value is from one trajectory of a neutral atom into a slab at rest, by Born–Oppenheimer dynamics in VASP in the functional that is named. It hasn't been checked against measurements. The periodic cells are small, which can change what leaves and the damage. Such cells were tested against much larger ones with Ar, on a learned potential. Where either cell lost an atom off its top, both lost as many in about 70%. The counts of broken bonds differed by 28% of their mean. Bonds are judged by distance."], "members": [{"member": "H", "note": "In r²SCAN: The H goes right through the slab, and keeps 20.51 eV (82.1% of its energy). Nothing else leaves within 105 fs. No bond is left broken or new. Its own record lists a doubt."}, {"member": "He", "note": "In r²SCAN: The He hasn't left by the end, when it's 5.5 Å beneath the host's top, with 0.3 eV of kinetic energy. Once relaxed it lies 5.1 Å beneath the host's top, 1.86 Å from the nearest F. Nothing leaves within 314 fs. Once relaxed, atoms of the slab that have moved by over 1 Å: none. The furthest move is 0.74 Å. Bonds between its remaining atoms that are broken: 1 Hf–F. New ones: none. Its own record lists a doubt."}, {"member": "O", "note": "In r²SCAN: The O stays, and once relaxed lies 1.6 Å beneath the host's top, bonded to 3 Hf (2.17 to 2.23 Å). Knocked clear, but too slow to get away: F. Once relaxed, atoms of the slab that have moved by over 1 Å: 1 O (it began 1.7 Å beneath the host's top). The furthest move is 2.52 Å. Bonds between its remaining atoms that are broken: 2 Hf–O. New ones: 2 Hf–O (2.11 to 2.35 Å). Its own record lists a doubt.", "r²SCAN": 0.0}, {"member": "F", "note": "In r²SCAN: The F stays, and once relaxed lies 1.8 Å beneath the host's top, bonded to 3 Hf (2.10 to 2.31 Å). Nothing leaves within 252 fs. Once relaxed, atoms of the slab that have moved by over 1 Å: 1 O and 3 F (the deepest began 1.7 Å beneath the host's top). The furthest move is 1.82 Å. Bonds between its remaining atoms that are broken: 2 Hf–O and 2 Hf–F. New ones: 1 Hf–O and 1 Hf–F (2.20 to 2.34 Å).", "r²SCAN": 0.0}, {"member": "Ne", "note": "In r²SCAN: The Ne hasn't left by the end, when it's 1.8 Å beneath the host's top, with 0.5 eV of kinetic energy. Once relaxed it lies 2.1 Å beneath the host's top, 2.16 Å from the nearest F. Nothing leaves within 242 fs. Once relaxed, atoms of the slab that have moved by over 1 Å: 2 F (the deepest began 1.1 Å beneath the host's top). The furthest move is 1.38 Å. Bonds between its remaining atoms that are broken: 2 Hf–F. New ones: 1 Hf–F (2.36 Å)."}, {"member": "Cl", "note": "In r²SCAN: The Cl is reflected, and keeps 0.67 eV (2.7% of its energy). Nothing else leaves within 410 fs. Once relaxed, atoms of the slab that have moved by over 1 Å: none. The furthest move is 0.68 Å. Bonds between its remaining atoms that are broken: 1 Hf–F. New ones: none. That is only a rearrangement, within 0.2 eV of the untouched slab's energy.", "r²SCAN": 2.7}, {"member": "Ar", "note": "In r²SCAN: The Ar is reflected, and keeps 3.08 eV (12.3% of its energy). Nothing else leaves within 248 fs. Once relaxed, atoms of the slab that have moved by over 1 Å: none. The furthest move is 0.74 Å. Bonds between its remaining atoms that are broken: 1 Hf–F. New ones: none. That is only a rearrangement, within 0.2 eV of the untouched slab's energy.", "r²SCAN": 12.3}, {"member": "Br", "note": "In r²SCAN: The Br is reflected, and keeps 1.57 eV (6.3% of its energy). Nothing else leaves within 371 fs. Once relaxed, atoms of the slab that have moved by over 1 Å: none. The furthest move is 0.68 Å. Bonds between its remaining atoms that are broken: 1 Hf–F. New ones: none. That is only a rearrangement, within 0.2 eV of the untouched slab's energy.", "r²SCAN": 6.3}, {"member": "Kr", "note": "In r²SCAN: The Kr is reflected, and keeps 3.39 eV (13.6% of its energy). Nothing else leaves within 317 fs. Once relaxed, atoms of the slab that have moved by over 1 Å: none. The furthest move is 0.66 Å. Bonds between its remaining atoms that are broken: 1 Hf–F. New ones: none. That is only a rearrangement, within 0.2 eV of the untouched slab's energy. Its own record lists a doubt.", "r²SCAN": 13.6}, {"member": "Xe", "note": "In r²SCAN: The Xe is reflected, and keeps 4.04 eV (16.2% of its energy). Nothing else leaves within 369 fs. Once relaxed, the slab's remaining atoms are within 0.3 Å of their places, and no bond between them is broken or new. Its own record lists a doubt.", "r²SCAN": 16.2}]}, {"quantity": "the projectile's greatest depth beneath the host's highest atom, in Å", "methods_and_checks": ["Each value is from one trajectory of a neutral atom into a slab at rest, by Born–Oppenheimer dynamics in VASP in the functional that is named. It hasn't been checked against measurements."], "members": [{"member": "H", "note": "It goes right through the slab. Its own record lists a doubt."}, {"member": "He", "note": "Its own record lists a doubt.", "r²SCAN": 6.48}, {"member": "O", "note": "Its own record lists a doubt.", "r²SCAN": 2.3}, {"member": "F", "r²SCAN": 2.31}, {"member": "Ne", "r²SCAN": 2.4}, {"member": "Cl", "r²SCAN": -0.22}, {"member": "Ar", "r²SCAN": -0.43}, {"member": "Br", "r²SCAN": -0.36}, {"member": "Kr", "note": "Its own record lists a doubt.", "r²SCAN": -0.52}, {"member": "Xe", "note": "Its own record lists a doubt.", "r²SCAN": -0.68}]}, {"quantity": "the greatest kinetic energy of any of the slab's atoms, in eV", "methods_and_checks": ["Each value is from one trajectory of a neutral atom into a slab at rest, by Born–Oppenheimer dynamics in VASP in the functional that is named. It hasn't been checked against measurements."], "members": [{"member": "H", "note": "Its own record lists a doubt.", "r²SCAN": 1.96}, {"member": "He", "note": "Its own record lists a doubt.", "r²SCAN": 3.24}, {"member": "O", "note": "Its own record lists a doubt.", "r²SCAN": 12.63}, {"member": "F", "r²SCAN": 8.96}, {"member": "Ne", "r²SCAN": 5.14}, {"member": "Cl", "r²SCAN": 4.91}, {"member": "Ar", "r²SCAN": 5.59}, {"member": "Br", "r²SCAN": 3.86}, {"member": "Kr", "note": "Its own record lists a doubt.", "r²SCAN": 3.73}, {"member": "Xe", "note": "Its own record lists a doubt.", "r²SCAN": 3.75}]}, {"quantity": "the potential energy at the step with the greatest force on the projectile, in eV", "methods_and_checks": ["Single points in VASP on structures from one r²SCAN trajectory for each member, counted from the slab at rest and the projectile far away. All the methods share those structures, and what an impact leaves is partly chance, so their agreement doesn't make a jump between members a trend. No such energy has been checked against a measurement."], "members": [{"member": "H", "note": "Its own record lists a doubt.", "r²SCAN": 14.54, "r²SCAN+rVV10": 14.5, "PBEsol": 14.37, "RPBE": 14.8}, {"member": "He", "note": "Its own record lists a doubt.", "r²SCAN": 16.81, "r²SCAN+rVV10": 16.74, "PBEsol": 16.03, "RPBE": 17.14}, {"member": "O", "note": "Its own record lists a doubt.", "r²SCAN": 9.34, "r²SCAN+rVV10": 9.16, "PBEsol": 8.12, "RPBE": 10.0}, {"member": "F", "r²SCAN": 11.55, "r²SCAN+rVV10": 11.36, "PBEsol": 10.45, "RPBE": 12.11}, {"member": "Ne", "r²SCAN": 5.6, "r²SCAN+rVV10": 5.5, "PBEsol": 5.42, "RPBE": 6.13}, {"member": "Cl", "r²SCAN": 12.75, "r²SCAN+rVV10": 12.48, "PBEsol": 11.61, "RPBE": 13.73}, {"member": "Ar", "r²SCAN": 5.65, "r²SCAN+rVV10": 5.47, "PBEsol": 5.31, "RPBE": 6.24}, {"member": "Br", "r²SCAN": 11.48, "r²SCAN+rVV10": 11.17, "PBEsol": 10.38, "RPBE": 12.42}, {"member": "Kr", "note": "Its own record lists a doubt.", "r²SCAN": 11.84, "r²SCAN+rVV10": 11.52, "PBEsol": 11.0, "RPBE": 12.86}, {"member": "Xe", "note": "Its own record lists a doubt.", "r²SCAN": 11.93, "r²SCAN+rVV10": 11.53, "PBEsol": 10.93, "RPBE": 12.9}], "agreement": {"margin": 0.2, "all methods": {"on_each_member's_sign": {"agree": 10, "disagree": 0}, "on_each_pair's_order": {"agree": 40, "disagree": 0, "too_close_to_tell": 5}}, "r²SCAN+rVV10 against r²SCAN": {"on_each_member's_sign": {"agree": 10, "disagree": 0}, "on_each_pair's_order": {"agree": 40, "disagree": 0, "too_close_to_tell": 5}, "mean_difference": -0.206, "mean_absolute_difference_as_percent_of_the_mean_size": 1.8, "mean_absolute_difference_in_changes_between_members_as_percent_of_their_mean_size": 3.5}, "PBEsol against r²SCAN": {"on_each_member's_sign": {"agree": 10, "disagree": 0}, "on_each_pair's_order": {"agree": 42, "disagree": 0, "too_close_to_tell": 3}, "mean_difference": -0.787, "mean_absolute_difference_as_percent_of_the_mean_size": 7.1, "mean_absolute_difference_in_changes_between_members_as_percent_of_their_mean_size": 11.6}, "RPBE against r²SCAN": {"on_each_member's_sign": {"agree": 10, "disagree": 0}, "on_each_pair's_order": {"agree": 42, "disagree": 0, "too_close_to_tell": 3}, "mean_difference": 0.684, "mean_absolute_difference_as_percent_of_the_mean_size": 6.1, "mean_absolute_difference_in_changes_between_members_as_percent_of_their_mean_size": 8.1}}}, {"quantity": "the lasting energy of the relaxed slab and of all that left it, in eV", "methods_and_checks": ["Single points in VASP on structures from one r²SCAN trajectory for each member, counted from the slab at rest and the projectile far away. All the methods share those structures, and what an impact leaves is partly chance, so their agreement doesn't make a jump between members a trend. No such energy has been checked against a measurement. The periodic cells are small, which can change what leaves and the damage. Such cells were tested against much larger ones with Ar, on a learned potential. Where either cell lost an atom off its top, both lost as many in about 70%. The counts of broken bonds differed by 28% of their mean. Bonds are judged by distance."], "members": [{"member": "H", "note": "No bond is left broken or new. Its own record lists a doubt."}, {"member": "He", "note": "Its own record lists a doubt.", "r²SCAN": 1.79, "r²SCAN+rVV10": 1.76, "PBEsol": 1.71, "RPBE": 1.88}, {"member": "O", "note": "It's left out, since something that couldn't get away along the normal was taken out. Its own record lists a doubt."}, {"member": "F", "r²SCAN": -0.63, "r²SCAN+rVV10": -0.67, "PBEsol": -0.92, "RPBE": -0.62}, {"member": "Ne", "r²SCAN": 2.74, "r²SCAN+rVV10": 2.65, "PBEsol": 2.72, "RPBE": 3.14}, {"member": "Cl", "r²SCAN": -0.01, "r²SCAN+rVV10": 0.03, "PBEsol": 0.01, "RPBE": -0.2}, {"member": "Ar", "r²SCAN": -0.01, "r²SCAN+rVV10": 0.02, "PBEsol": 0.01, "RPBE": -0.15}, {"member": "Br", "r²SCAN": -0.01, "r²SCAN+rVV10": 0.02, "PBEsol": 0.0, "RPBE": -0.18}, {"member": "Kr", "note": "Its own record lists a doubt.", "r²SCAN": 0.0, "r²SCAN+rVV10": 0.04, "PBEsol": 0.02, "RPBE": -0.21}, {"member": "Xe", "note": "Its own record lists a doubt.", "r²SCAN": 0.0, "r²SCAN+rVV10": 0.03, "PBEsol": 0.01, "RPBE": -0.17}], "agreement": {"margin": 0.3, "all methods": {"on_each_member's_sign": {"agree": 3, "disagree": 0, "too_close_to_tell": 5}, "on_each_pair's_order": {"agree": 18, "disagree": 0, "too_close_to_tell": 10}}, "r²SCAN+rVV10 against r²SCAN": {"on_each_member's_sign": {"agree": 3, "disagree": 0, "too_close_to_tell": 5}, "on_each_pair's_order": {"agree": 18, "disagree": 0, "too_close_to_tell": 10}, "mean_difference": 0.00125, "mean_absolute_difference_as_percent_of_the_mean_size": 6.4, "mean_absolute_difference_in_changes_between_members_as_percent_of_their_mean_size": 4.6}, "PBEsol against r²SCAN": {"on_each_member's_sign": {"agree": 3, "disagree": 0, "too_close_to_tell": 5}, "on_each_pair's_order": {"agree": 18, "disagree": 0, "too_close_to_tell": 10}, "mean_difference": -0.0388, "mean_absolute_difference_as_percent_of_the_mean_size": 9.1, "mean_absolute_difference_in_changes_between_members_as_percent_of_their_mean_size": 8.6}, "RPBE against r²SCAN": {"on_each_member's_sign": {"agree": 3, "disagree": 0, "too_close_to_tell": 5}, "on_each_pair's_order": {"agree": 18, "disagree": 0, "too_close_to_tell": 10}, "mean_difference": -0.0475, "mean_absolute_difference_as_percent_of_the_mean_size": 26.6, "mean_absolute_difference_in_changes_between_members_as_percent_of_their_mean_size": 19.1}}}]}